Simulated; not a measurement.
{"material": "amorphous Ge₃₂Sb₁₁Te₃₀.₂Se₂₆.₈", "family": "chalcogenide glasses", "design": {"Ge": 32, "As": 0, "Sb": 11, "Si": 0, "Ga": 0, "chalcogens": {"Te": 53, "Se": 47}}, "nominal_atomic_percent": {"Ge": 32, "Sb": 11, "Te": 30.21, "Se": 26.79}, "method": "One small cell of this glass, which a learned potential quenched from the melt. r²SCAN-D3 in the DFT code relaxed the atoms without spin, in a cell whose volume the potential had set, and HSE06 was run on the result. A gap lies between a cell's highest filled and lowest empty levels at Γ. The gap without tail states leaves about four orbitals per hundred atoms out of each band. The formation energy is from the elements' crystals, with no correction. The quench is many orders of magnitude faster than any real melt's, and the glass has no hydrogen or pores, so a deposited film may be denser or lighter. This composition may crystallise or unmix when it is really melted. In tests r²SCAN-D3 lowered the potential's resting cells by 20 to 75 meV/atom, so the potential's structures are approximate.", "check_against_measurements": "None of these values has been checked against measurements.", "atoms_in_the_cell": {"Ge": 25, "Sb": 8, "Se": 21, "Te": 24}, "shows_crystalline_order": false, "formation_energy_ev_per_atom": -0.05, "r2scan_gap_ev": 0.542, "r2scan_gap_without_tail_states_ev": 1.062, "hse06_gap_ev": 0.837, "hse06_gap_without_tail_states_ev": 1.383, "relaxation": {"converged": true, "steps": 13, "energy_change_ev": -2.936, "largest_force_left_ev_per_angstrom": 0.037}, "structure_from_the_learned_potential": {"cubic_cell_side_angstrom": 13.471, "positions_angstrom": {"Ge": [[0.515, 8.076, 7.954], [8.317, 11.774, 3.556], [6.581, 1.155, 1.042], [12.794, 6.348, 4.545], [11.131, 9.443, 5.853], [5.108, 9.033, 11.056], [11.615, 7.459, 12.248], [0.321, 10.987, 0.038], [7.882, 8.296, 7.333], [1.698, 5.799, 4.939], [4.619, 7.452, 6.312], [9.116, 2.429, 10.42], [7.854, 7.34, 5.041], [9.141, 7.758, 10.434], [3.258, 2.295, 10.34], [6.408, 11.178, 5.574], [8.706, 0.841, 7.622], [0.757, 13.241, 1.288], [2.798, 5.992, 9.556], [2.477, 4.265, 6.77], [9.562, 12.357, 0.119], [12.064, 2.857, 2.85], [11.922, 12.475, 8.288], [9.848, 1.452, 2.499], [2.333, 12.265, 10.963]], "Sb": [[2.709, 1.585, 7.707], [8.031, 8.804, 0.352], [2.848, 13.358, 4.193], [12.107, 2.689, 6.838], [5.982, 5.139, 12.225], [0.97, 7.294, 1.452], [11.378, 3.85, 12.861], [5.678, 12.549, 9.602]], "Se": [[11.736, 5.27, 2.661], [2.3, 7.999, 5.931], [0.307, 11.068, 11.123], [11.428, 8.304, 10.035], [0.185, 1.19, 8.34], [2.305, 8.268, 9.827], [0.487, 12.459, 3.551], [4.335, 11.348, 12.006], [9.37, 6.375, 12.429], [13.12, 2.115, 0.808], [13.207, 5.69, 12.274], [0.875, 5.047, 8.436], [10.594, 12.555, 2.42], [8.681, 3.163, 8.009], [9.022, 1.416, 0.14], [2.7, 5.838, 2.792], [11.566, 2.734, 10.562], [8.057, 6.449, 8.832], [9.099, 13.426, 9.797], [1.792, 0.979, 11.713], [5.64, 7.48, 4.16]], "Te": [[5.904, 3.997, 1.39], [7.069, 11.518, 1.169], [3.025, 12.098, 8.429], [0.49, 2.635, 4.707], [4.189, 10.91, 4.128], [6.24, 0.168, 6.814], [5.385, 7.659, 0.061], [0.023, 10.7, 6.904], [3.276, 0.573, 1.53], [11.298, 6.835, 6.614], [2.423, 9.614, 0.801], [7.849, 9.936, 11.141], [5.698, 1.594, 10.974], [8.48, 4.863, 2.118], [13.277, 8.75, 3.591], [8.379, 4.759, 4.88], [4.805, 5.264, 7.871], [10.726, 0.249, 6.002], [11.577, 9.504, 0.462], [7.426, 1.085, 3.673], [9.337, 8.947, 3.604], [3.16, 4.668, 11.839], [9.368, 10.41, 7.66], [5.545, 9.456, 7.767]]}}, "structure_relaxed_by_dft": {"cubic_cell_side_angstrom": 13.471, "positions_angstrom": {"Ge": [[0.535, 7.958, 8.069], [7.995, 12.177, 3.329], [6.479, 1.32, 0.501], [12.73, 6.468, 4.538], [11.317, 9.569, 5.753], [5.156, 8.941, 11.21], [11.672, 7.47, 12.111], [0.533, 10.646, 0.164], [7.826, 8.32, 7.271], [1.565, 5.624, 4.984], [4.394, 7.331, 6.745], [8.908, 2.733, 10.379], [7.605, 7.328, 4.989], [9.152, 7.931, 10.394], [2.987, 2.298, 10.115], [6.755, 11.103, 5.455], [8.648, 0.868, 7.656], [0.601, 13.065, 1.414], [2.776, 5.887, 9.76], [2.408, 4.039, 6.751], [9.702, 12.57, 0.06], [12.022, 2.92, 2.918], [12.091, 12.418, 8.645], [9.601, 1.753, 2.339], [2.398, 11.969, 10.914]], "Sb": [[2.62, 1.127, 7.581], [8.359, 8.99, 0.574], [3.156, 13.417, 3.99], [12.09, 2.517, 7.021], [5.94, 5.713, 12.348], [0.884, 7.067, 1.545], [11.424, 3.926, 12.797], [5.868, 12.669, 9.503]], "Se": [[11.699, 5.386, 2.617], [2.213, 7.951, 5.973], [0.341, 10.813, 11.162], [11.393, 8.634, 10.044], [0.179, 1.106, 8.63], [2.309, 8.164, 9.934], [0.839, 12.265, 3.754], [4.477, 11.248, 11.957], [9.461, 6.395, 12.214], [12.932, 2.333, 0.682], [13.251, 5.739, 12.06], [0.893, 4.953, 8.502], [10.379, 12.76, 2.521], [8.706, 3.183, 7.823], [8.988, 1.573, 13.361], [2.562, 5.455, 2.827], [11.421, 2.719, 10.552], [8.256, 6.517, 8.767], [8.879, 0.158, 9.9], [1.892, 0.7, 11.578], [5.281, 7.295, 4.523]], "Te": [[5.992, 4.049, 1.166], [7.128, 11.638, 0.839], [3.137, 11.902, 8.404], [0.529, 2.618, 4.969], [4.664, 11.041, 3.825], [6.284, 0.134, 6.696], [5.667, 8.015, 0.611], [0.048, 10.722, 7.173], [3.162, 0.497, 1.224], [11.258, 6.957, 6.571], [2.598, 8.97, 0.44], [7.809, 10.003, 11.154], [5.553, 1.726, 10.612], [8.549, 4.974, 2.079], [0.143, 8.807, 3.703], [8.222, 4.742, 4.754], [4.891, 5.22, 8.314], [10.726, 0.074, 6.235], [11.775, 9.144, 0.62], [7.063, 1.299, 3.324], [8.937, 8.98, 3.533], [3.224, 5.075, 12.264], [9.389, 10.334, 7.588], [5.519, 9.327, 8.016]]}}, "run_times": ["a learned potential's quench at 0.5 K/ps in LAMMPS, 4 melts to a run, 4 runs (399 to 400 atoms): 5,291 to 7,070 s each on 4 vCPUs (AMD EPYC).", "a learned potential's quench of 6 small cells in LAMMPS (78 atoms): 232 s on 4 vCPUs (AMD EPYC).", "r²SCAN-D3 relaxation, 6 runs (78 to 82 atoms): 100 to 365 s each on 16 vCPUs (AMD EPYC, Intel Xeon).", "r²SCAN-D3 single point, 6 runs (78 to 82 atoms): 10 to 20 s each on 16 vCPUs (AMD EPYC, Intel Xeon).", "HSE06 single point, 6 runs (78 to 82 atoms): 27 to 51 s each on 16 vCPUs (AMD EPYC, Intel Xeon)."]}